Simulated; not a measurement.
{"material": "Pm-3m Ca₃SnO(110) on P-4m2 HgCdTe₂(100) [zincblende (110)]", "family": "junctions of semiconductors and insulators", "design": {"substrate": "HgCdTe2", "film": "Ca3SnO", "fit": 1}, "method": "One abrupt interface between two stoichiometric slabs in vacuum, at 0 K, with the film strained to the substrate. Indices are on the axes of each space group's standard setting. Each crystal was relaxed beforehand in r²SCAN+rVV10 in VASP. The learned potential PET-MAD ranked its faces and endings, and with D3 chose the arrangement, and but for magnetic metals and some other magnets set the film's thinning and inner displacements and each slab's far face, which DFT holds as they are. r²SCAN+rVV10 in our DFT code (PAW, 480 eV, dipole correction) relaxed up to 6 Å on each side of the interface, and the same atoms of each slab alone, for up to three pairs of endings. The values are those of the pair with the highest work of separation less the cost of its two cuts, which is the potential's less what the bare slabs gain in DFT. Band edges are those of the unstrained bulk crystals in HSE06, plus any spin–orbit shift from r²SCAN in VASP, lined up by the atoms' potentials in each slab's middle, and followed to the interface along any field there.", "check_against_measurements": {"summary": "The valence offsets were compared with published measurements on 103 pairs, whatever face was measured, and the conduction offsets on 40, many of them derived from measured gaps. They were 0.91 and 0.93 eV off (root mean square). Half of the valence offsets were within 0.38 eV, but 19 missed by over 1 eV, and the worst by 3.9 eV. Sorted afterwards, those with a face that is said to be made neutral by a partly filled plane, or with a warning of a field, did no better than predicting no change, and those with a gap of over 6 eV were about 1.2 eV off. The work and the dipole are unchecked. About a fifth of the library was added after this comparison: most of its magnets, ordered alloys and semimetals, every crystal of over 24 atoms, and those with Pr, Nd or a noble gas.", "properties": {"valence offset": {"bar": "missed, with a mean error in a change of 0.92 eV, against a bar of 0.35 and 1.76 for predicting no change", "least_change_taken_as_resolved": "0.95 eV"}, "conduction offset": {"bar": "missed, with a mean error in a change of 0.70 eV, against a bar of 0.35 and 1.42 for predicting no change", "least_change_taken_as_resolved": "0.95 eV"}}}, "warnings": ["Spin–orbit coupling may close or invert HgCdTe₂'s gap, which these edges don't allow for, so they may be out by a few tenths of an eV.", "Under this face, HgCdTe₂'s ordered cell has planes with unlike shares of Hg and Cd, where a random alloy's are alike. So its bare levels and the values belong to this ordering and ending, and needn't be the alloy's.", "HgCdTe₂ is a small ordered cell, which stands for a crystal whose mixed atoms are usually disordered. Its gap and band edges may differ from a random one's by a few tenths of an eV.", "Nothing tests how far the two crystals would react in time, or whether this interface could be grown. Other faces, endings or oxygen contents can give very different values."], "caution": "Some of these results are doubtful; see the notes after them.", "substrate": {"formula": "HgCdTe2", "space_group": "P-4m2", "lattice_lengths_A": [4.609, 4.609, 6.555], "face": "(100)", "cells_in_the_ending": 1, "outer_planes_before_relaxing": "HgTe, CdTe at 2.3 Å", "on_the_relaxed_bare_face": "each element's outermost atom lies at a depth of 0.0 Å for Te, 0.8 Å for Hg and 2.4 Å for Cd", "hse06_gap_eV": 0.43, "r2scan_rvv10_gap_without_spin_orbit_coupling_eV": 0.29, "spin_orbit_coupling_included": true, "bare_ionisation_energy_eV": 5.21, "bare_electron_affinity_eV": 4.77}, "film": {"formula": "Ca3SnO", "space_group": "Pm-3m", "lattice_lengths_A": [4.809, 4.809, 4.809], "face": "(110)", "cells_in_the_ending": 1, "outer_planes_before_relaxing": "Ca, CaSnO at 1.7 Å (the cut goes through a plane of Ca₂, and leaves it partly filled, with Ca)", "on_the_relaxed_bare_face": "each element's outermost atom lies at a depth of 0.0 Å for Ca, 1.4 Å for O and 1.5 Å for Sn", "note": "The lattice lengths are the unstrained crystal's, and the bare levels the strained film's.", "hse06_gap_eV": 0.24, "r2scan_rvv10_gap_without_spin_orbit_coupling_eV": 0.12, "spin_orbit_coupling_included": true, "bare_ionisation_energy_eV": 1.61, "bare_electron_affinity_eV": 1.37}, "fit": "1 cell of Ca₃SnO(110) on 1 of HgCdTe₂(100), with [001] along [010], in 30.2 Å² and 55 atoms; the film is strained by −3.6% and −4.2% in the plane and +2.2% along its normal", "values": {"valence_offset_eV": 1.47, "conduction_offset_eV": 1.28, "work_of_separation_J_per_m2": 1.54, "shortest_distance_across_A": 2.72, "interface_dipole_eV": -2.13, "alignment": "a broken gap (type III), with the lower conduction edge in HgCdTe₂ and the higher valence edge in Ca₃SnO"}, "standard_errors": {"valence_offset_eV": 0.2, "conduction_offset_eV": 0.2, "interface_dipole_eV": 0.2}, "definitions": {"valence_offset_eV": "The film's valence edge less the substrate's.", "conduction_offset_eV": "The film's conduction edge less the substrate's.", "work_of_separation_J_per_m2": "The energy to part the interface into two relaxed slabs, with the film still strained.", "shortest_distance_across_A": "The shortest distance between an atom of the substrate and one of the film.", "interface_dipole_eV": "How far joining raises the film's levels against the substrate's, from where a common vacuum level puts them.", "standard_errors": "Rough allowances for tied endings, a field in a slab, charge in r²SCAN's bands or a semimetal's gap on the k-mesh. They aren't statistical, and leave out the method's own error."}, "search": ["the learned potential PET-MAD, with D3's dispersion, relaxed 32 placings of 2 pairs of endings, and has a work of separation of 1.59 J/m² for this one", "HgCdTe₂ ends, before relaxing and in one cell of its face, in HgTe, CdTe at 2.3 Å", "Ca₃SnO ends, before relaxing and in one cell of its face, in Ca, CaSnO at 1.7 Å (the cut goes through a plane of Ca₂, and leaves it partly filled, with Ca)", "HgCdTe₂'s indices are on its ordered cell's axes, and its (100) is the (110) face of its parent zincblende"], "other_endings": ["in the same DFT with HgCdTe₂ ending in CdTe, HgTe at 2.3 Å, which ranks 0.09 J/m² behind: valence offset +1.23 eV, conduction offset +1.04 eV, dipole −2.26 eV and work of separation 1.45 J/m², with a bare ionisation energy of 5.10 eV for HgCdTe₂ and O–Cd nearest across (its joined cell's furthest atom, of Cd, moved 0.99 Å; less sure, for charge in r²SCAN's own bands)"], "bonding": "shortest distance across 2.72 Å (Sn–Hg, the film's atom first); contacts within 1.17 times their covalent radii and 0.7 Å of both atoms' shortest: Sn–Hg 3.3 per nm² at 2.72 Å, Ca–Te 13.2 per nm² at 3.08–3.60 Å, Ca–Hg 6.6 per nm² at 3.13–3.27 Å", "structure": {"cell_A": [[4.609, 0.0, 0.0], [0.0, 6.555, 0.0], [0.0, 0.0, 60.48]], "symbols": "Cd Te Hg Te Cd Te Hg Te Cd Te Hg Te Cd Te Hg Te Cd Te Hg Te Ca Ca Sn O Ca Ca Ca Sn O Ca Ca Ca Sn O Ca Ca Ca Sn O Ca Ca Ca Sn O Ca Ca Ca Sn O Ca Ca Ca Sn O Ca", "substrate_atoms": 20, "positions_from_the_learned_potential_A": [[2.31, 2.85, 8.07], [0.0, 1.51, 7.25], [0.0, 0.12, 9.67], [2.31, 4.98, 9.84], [2.3, 3.28, 12.1], [0.0, 1.65, 12.1], [0.0, 0.0, 14.4], [2.3, 4.91, 14.4], [2.3, 3.28, 16.7], [0.0, 1.65, 16.7], [0.0, 0.0, 19.01], [2.3, 4.91, 19.01], [2.3, 3.28, 21.31], [0.0, 1.65, 21.31], [0.0, 0.0, 23.62], [2.3, 4.91, 23.62], [2.31, 3.05, 25.68], [0.04, 1.46, 26.17], [3.1, 2.44, 28.74], [2.55, 5.05, 27.76], [0.27, 0.29, 53.23], [2.58, 4.69, 51.99], [2.58, 1.51, 51.72], [0.27, 5.01, 51.85], [0.27, 3.16, 50.22], [0.27, 6.39, 49.98], [2.58, 1.57, 48.35], [2.58, 4.8, 48.33], [0.27, 1.54, 48.32], [0.27, 6.46, 46.62], [0.27, 3.18, 46.62], [2.58, 4.82, 44.88], [2.58, 1.54, 44.88], [0.27, 4.82, 44.88], [0.27, 3.18, 43.15], [0.27, 6.46, 43.15], [2.58, 1.54, 41.41], [2.58, 4.82, 41.41], [0.27, 1.54, 41.41], [0.27, 6.46, 39.67], [0.27, 3.18, 39.67], [2.58, 4.82, 37.93], [2.58, 1.54, 37.93], [0.27, 4.82, 37.93], [0.27, 3.18, 36.19], [0.27, 6.46, 36.2], [2.58, 1.56, 34.48], [2.57, 4.81, 34.51], [0.28, 1.53, 34.49], [0.26, 6.35, 32.78], [0.25, 3.14, 32.64], [2.55, 4.62, 30.88], [2.55, 1.33, 31.19], [0.25, 4.86, 31.1], [0.27, 6.41, 29.25]], "relaxed_positions_A": [[2.31, 2.85, 8.07], [0.0, 1.51, 7.25], [0.0, 0.12, 9.67], [2.31, 4.98, 9.84], [2.3, 3.28, 12.1], [0.0, 1.65, 12.1], [0.0, 0.0, 14.4], [2.3, 4.91, 14.4], [2.3, 3.28, 16.7], [0.0, 1.65, 16.7], [0.0, 0.0, 19.01], [2.3, 4.91, 19.01], [2.3, 3.28, 21.31], [0.0, 1.65, 21.31], [0.0, 0.0, 23.62], [2.3, 4.91, 23.62], [2.3, 3.07, 25.7], [0.03, 1.47, 26.12], [2.94, 2.4, 28.73], [2.57, 5.05, 27.78], [0.29, 0.3, 53.22], [2.59, 4.7, 51.98], [2.59, 1.52, 51.71], [0.28, 5.02, 51.84], [0.29, 3.17, 50.21], [0.29, 6.4, 49.97], [2.59, 1.58, 48.35], [2.59, 4.8, 48.32], [0.29, 1.55, 48.31], [0.29, 6.47, 46.61], [0.29, 3.19, 46.62], [2.59, 4.83, 44.88], [2.59, 1.55, 44.88], [0.29, 4.83, 44.88], [0.29, 3.19, 43.14], [0.29, 6.47, 43.14], [2.59, 1.55, 41.4], [2.59, 4.83, 41.4], [0.29, 1.55, 41.4], [0.29, 6.47, 39.66], [0.29, 3.19, 39.66], [2.59, 4.83, 37.93], [2.59, 1.55, 37.93], [0.29, 4.83, 37.93], [0.29, 3.19, 36.19], [0.29, 6.47, 36.19], [2.6, 1.56, 34.49], [2.59, 4.81, 34.48], [0.29, 1.54, 34.48], [0.28, 6.34, 32.79], [0.28, 3.12, 32.64], [2.57, 4.61, 30.92], [2.59, 1.31, 31.19], [0.27, 4.84, 31.12], [0.28, 6.41, 29.33]], "largest_force_eV_per_A": 0.011}, "notes_on_the_results": {"warnings": ["In the slab of Ca₃SnO, the elements' potentials have shifted from the bulk's by amounts that differ by 0.32 eV, and their mean places its edges.", "Ca₃SnO's bare levels, and so the dipole, are those of its partly filled plane, and may be far from a real surface's. So may the line-up, where the crystals hardly bond.", "r²SCAN all but closes Ca₃SnO's gap, so its edges are less sure.", "In r²SCAN's narrower gaps the two crystals' bands overlap, so charge that passes between them may make the offsets too small.", "The joined cell has rearranged, moving an atom of Hg in HgCdTe₂ by 3.0 Å, and another search could end elsewhere."]}, "run_times": ["structure search with the learned potential PET-MAD and D3 (55 atoms): 137 s on 16 vCPUs (AMD EPYC).", "r²SCAN+rVV10 potentials and edges of a bulk crystal in our DFT code, 2 runs (4 to 5 atoms): 4 s each on 16 vCPUs (AMD EPYC).", "HSE06 band edges of a bulk crystal in our DFT code, 2 runs (4 to 5 atoms): 8 s each on 16 vCPUs (AMD EPYC).", "r²SCAN+rVV10 relaxation of a slab in our DFT code, 5 runs (20 to 55 atoms): 61 to 272 s each on 16 vCPUs (Intel Xeon).", "r²SCAN+rVV10 single point of a slab in our DFT code, 5 runs (20 to 55 atoms): 20 to 178 s each on 16 vCPUs (AMD EPYC, Intel Xeon)."]}